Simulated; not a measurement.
{"series": "The size of P on a site of Te in crystals with a gap, at the charge -1", "what_changes": "the host", "about": "These values are gathered from the members' own records, and the series may have further members that aren't given here. A pair of members is compared in the methods that have both. The methods disagree on it if two put it in opposite orders, each by more than any stated margin, and it's otherwise too close to tell if one is within that margin. Signs are counted likewise. A percentage is null where the mean size is within the margin. Agreement between methods doesn't show that they're right.", "quantities": [{"quantity": "the relaxation volume with the Fermi level tied to the valence band's edge, in Å³", "methods_and_checks": ["Plane-wave PAW DFT, from supercells' stresses, with each method on its own lattice. Against measurements, and as a share of their mean size, HSE06 missed the volumes of 12 dopants in Si, Ge, GaAs and diamond by 20% on average, the pressure shifts of 16 levels in Si, Ge, GaAs and InP by 19%, and the traceless dipoles of 6 defects in Si and diamond by 26%, with every clear sign right. Most of those levels' shifts are largely the band's own. No other host was checked, and so no oxide or nitride."], "members": [{"member": "zinc-blende CdTe", "HSE06": -23.3, "DD-r²SCAN": -23.2, "r²SCAN": -23.8}, {"member": "zinc-blende ZnTe", "HSE06": -21.1, "DD-r²SCAN": -21.0, "r²SCAN": -21.5}], "agreement": {"margin": 0.7, "all methods": {"on_each_member's_sign": {"agree": 2, "disagree": 0}, "on_each_pair's_order": {"agree": 1, "disagree": 0}}, "DD-r²SCAN against HSE06": {"on_each_member's_sign": {"agree": 2, "disagree": 0}, "on_each_pair's_order": {"agree": 1, "disagree": 0}, "mean_difference": 0.1, "mean_absolute_difference_as_percent_of_the_mean_size": 0.5, "mean_absolute_difference_in_changes_between_members_as_percent_of_their_mean_size": 0.0}, "r²SCAN against HSE06": {"on_each_member's_sign": {"agree": 2, "disagree": 0}, "on_each_pair's_order": {"agree": 1, "disagree": 0}, "mean_difference": -0.45, "mean_absolute_difference_as_percent_of_the_mean_size": 2.0, "mean_absolute_difference_in_changes_between_members_as_percent_of_their_mean_size": 4.5}}}]}